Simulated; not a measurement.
{"formula": "Fr3AuSi4", "space_group": "Pmmn", "property": "orbital make-up of the electronic states", "method": {"name": "r²SCAN, with Löwdin's projections of the states", "program": "our DFT code", "known_error": "In our tests on 61 crystals, our DFT code and VASP agreed within 0.05 eV on a centre and 1 point on a share nine times in ten, but another choice of orbitals often changes a share by 10 to 60% of itself, and typically moves a centre by 0.1 eV, or by 0.3 for an early metal's d and 0.7 for a metal's p."}, "notes": ["Our DFT code projects the states on free atoms' orbitals, made orthogonal by Löwdin's method, and our own script averages over energy, so counts and shares are approximate.", "A shell's centre is the mean energy of the middle 80% of its filled states, over all its element's atoms, and its marks are the means around their 10% and 90% points. Its count includes its share of the bonds, so a formally empty shell has one too.", "Energies are from the valence-band top, and states are counted down to −12 eV, or −17 for Si 3p. A shell may have gaps between its marks, so its centre is a mean and needn't be a level. Weight in a distant band can pull a mark far out, and the centre too.", "The shares of the highest filled and the lowest empty state are means over any states that are degenerate with them. Those within 0.3 eV can differ, since a flatter band nearby can outweigh that state.", "These states are calculated without spin–orbit coupling, which would split Au 5d.", "The remaining notes are on the crystal's structure and ground state.", "Nearly all the compounds of Fr from which the hull is built are copies of like elements' compounds, so a missing competing phase is likelier than usual.", "In an intermetallic compound, boride, carbide or silicide of a transition metal, the gap in r²SCAN can be too wide as well as too narrow."], "caution": "Some of these results are doubtful; see the notes after them.", "structure": {"origin_choice": 2, "cell": {"a": 7.43, "b": 13.386, "c": 5.971}, "sites": [["Fr", "2a", 0.25, 0.25, 0.0749], ["Fr", "4e", 0.25, 0.0191, 0.6476], ["Au", "2b", 0.25, 0.75, 0.7932], ["Si", "4e", 0.25, 0.6546, 0.1593], ["Si", "4f", 0.5793, 0.25, 0.5755]], "relaxed_in": "r²SCAN", "starting_structure": "a guess, made by putting other elements into another crystal's structure, with its cell estimated from like compounds, by learned potentials and a fit to DFT's volumes"}, "values": {"filled_shells": {"Au 5d": {"electrons_per_atom": 9.7, "centre_eV": -4.38, "lower_mark_eV": -6.1, "upper_mark_eV": -3.3}, "Si 3p": {"electrons_per_atom": 3.0, "centre_eV": -2.26, "lower_mark_eV": -7.8, "upper_mark_eV": -0.5}}, "shares_within_0.3_eV_of_the_valence_band_top_percent": {"Si 3p": 74, "Au 5d": 11, "the rest": 15}, "shares_within_0.3_eV_of_the_conduction_band_bottom_percent": {"Si 3p": 50, "Au 5d": 1, "the rest": 48}, "shares_of_the_highest_filled_state_percent": {"Si 3p": 75, "Au 5d": 12, "the rest": 12}, "shares_of_the_lowest_empty_state_percent": {"Si 3p": 54, "Au 5d": 2, "the rest": 44}}, "ground_state": {"method": "r²SCAN", "program": "our DFT code", "energy_above_hull_meV_per_atom": 0, "magnetic_order": "none"}, "notes_on_the_results": {"notes": ["The rest of the states lies in shells that aren't named, such as most elements' outer s, or in no orbital, as between the atoms. At the conduction-band bottom it is so large that the named shells are a poor description. Most metals' empty p shells aren't projected on, so their neighbours' counts and shares take in part of that weight."]}, "run_times": {"this_property": ["Our DFT code, r²SCAN single point with density of states (16 atoms, 60 k-points, 400-point k-mesh for the density of states): 85 s on 16 vCPUs (Intel Xeon)."]}}